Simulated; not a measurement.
{"film": "amorphous SnO₂", "defect": "an oxygen vacancy", "series": "Oxygen vacancies in amorphous SnO₂, from site to site", "method": "Plane-wave PAW DFT in our DFT code, at the one k-point (¼, ¼, ¼) and at the film's own fixed lattice. r²SCAN found the structures, with the middle of a smooth cutoff at 330 eV in the searches and then at 540 eV. HSE06, DD-PBE0 and HISS are single points at those structures, at 510 eV. DD-PBE0 has 1/ε∞ = 0.259 of exact exchange, by the film's calculated ε∞, and HISS is a double range-separated hybrid. An even number of electrons was relaxed without spin, and then tested for a lower magnetic state in r²SCAN, but in the hybrids only at saddles with a narrow gap. \"HSE06, relaxed\" is no single point, but has each structure converged again in HSE06. At each charge DFT relaxed starting structures about the site, and for a full shell that stayed there a learned potential proposed more. The lowest form at the site was taken, which needn't be the lowest in the cell. Where hops were searched, it then settled, step by step, into any lower minimum that it reaches with its electrons kept, either over less than 0.2 eV or, if that minimum is no hop away, by a way no higher than its lowest hop. Values are for the settled form unless they say otherwise. A vacancy lies at that O site of the perfect film which is left over when all O are matched to those by the least movement, so it can move while trapped electrons stay on some of the same metals. An ionised one often settles at another site, and its main level then includes that move. Annealing, which wasn't done, would let an ionised one find lower sites and the glass close up further about it, and so raise its levels. Where no other start held two electrons, some moved metals or an O by 1 to 3 Å to make room for them, and how fast such a form arises is unknown. A hop moves an O or H by over 1.5 Å to another site, or changes what an H is bonded to. It keeps any trapped electrons at every minimum and saddle on its way, and in r²SCAN has a barrier back of at least 0.15 eV. Its barrier is r²SCAN's highest saddle over the start, with no zero-point energy or correction for images. Where it has several, those within 0.1 eV of that one were tested too, and some lower ones, as where its prefactor is large. Its rate adds the waiting time over any of them that lengthens the wait by a quarter or more in some method. An untested one may still be the slowest. A rate is along that one way, and counts no time in any minimum but the start. A hop's end may fall further. A single hop may be undone, so these aren't the activation energies of diffusion. Climbing-image nudged elastic bands (NEBs) ran towards the likeliest neighbouring minima. A saddle was sought at each hump, and any that converged was relaxed down both sides, until saddles, or NEBs with no hump, joined the two ends, or a few rounds had run. The lowest hops found are given, with each sort of end in turn. Rates are from harmonic transition-state theory with quantum modes and no thermal expansion, times Skodje and Truhlar's tunnelling factor for a parabolic barrier. A prefactor is one saddle's rate divided by exp(−barrier/kT), so it includes the zero-point energy, which the barrier leaves out. Every method's rate has r²SCAN's prefactor, in which any other mode within 15 cm⁻¹ of zero counts as 15. The modes are the whole cell's, at the lower cutoff. Structures and charges are r²SCAN's. A metal counts as bonded to O and to H within 2.6 and 2.35 Å for Sn. A bond to O is broken or made if it passes that by 0.15 Å on both sides. Coordinates are in Å from the O, the vacant site, the H or the middle of two H.", "film's_making": "The film is modelled by 6 cubic and periodic cells of 156 atoms, with no surface and no hydrogen of their own. They're fully oxidised (Sn at +4), so no cation dopes them, and they have no carriers. A learned potential cooled each from a melt, at 30 K/ps from 1,900 to 700 K, at no pressure. r²SCAN relaxed the cells to zero pressure, though a cube keeps a shear stress, mostly of 1 to 2 GPa, and aged them: it put a vacancy (neutral, and +2) or a proton at each O, or a hydride beside each metal atom, relaxed, undid that and relaxed again, and kept forms that were over 0.04 eV lower with no O–O or metal–metal bond. A wider search can still find lower ones. A sputtered or ALD film isn't made so, and its structure may differ.", "known_errors": "A random sample of defects was repeated, across some tens of amorphous oxides of In or Sn with various other cations. At the same structures, 55 r²SCAN barriers differed in VASP by 0.04 eV (root mean square; 5% of their mean). Against the RPA at the same structures, 227 barriers differed by 14% of their mean in r²SCAN, 8% in HSE06, 7% in DD-PBE0 and 18% in HISS (root mean squares). On average r²SCAN's were 7% lower, and HISS's 7% higher. The following tests are of the same methods in amorphous In–Ga–Zn oxides, and not in this film. At 34 sites r²SCAN's search was repeated with twice the effort and another seed. Of their 50 lowest barriers, 37 stayed within 0.05 eV. The rest moved by a median of 24%, and three several-fold, mostly as the defect began in another form. At the full cutoff and with opposite finite differences, 12 hops' r²SCAN prefactors moved by 0.08 of a decade (root mean square; 20%), but the harmonic approximation itself wasn't tested. Converged again in cells eight times as large, in r²SCAN at the lower cutoff, 61 barriers moved by 0.10 eV (root mean square; 12% of their mean), and most where the defect rearranges the film widely. Nine more had saddles whose filled level lay over r²SCAN's conduction edge or within 0.3 eV of it, and at least four of those ionised. Even with their electrons kept at the defect, the nine fell by 25% on average (17% in HSE06 at those structures), and two by over 75%. ", "lab_check": "Nothing that this method gives for defects in this film has been checked against measurements. Against six measured amorphous oxides with Sn or Mg, HSE06's gaps were on average 31% too narrow, and HISS's and DD-PBE0's 12 and 15% off (root mean squares). What follows is of the same method in oxides of In, Ga and Zn alone. We found no measured barrier or rate that is known to be this defect's, so these values are unchecked. Models of films' anneals and transistors' drift that were built on like calculations have missed their tests against measurements.", "cell": {"atoms": "Sn52 O104", "side_Å": 12.68, "film's_density_g/cm³": 6.41}, "site": "cell 1, site 63 (Sn4), an O that was chosen at random, apart from its cell's others", "charges": [{"charge": "+2", "start": {"vacant_O_site_in_the_perfect_film,_which_isn't_the_chosen_one": {"its_metals_(and_how_many_O_each_has)": "Sn at 2.09 Å (7 O), Sn at 2.09 Å (7 O), Sn at 2.17 Å (6 O)", "Bader_charge_e": -1.27, "electron's_potential_energy_over_the_mean_at_O_eV": 0.27}}, "search": "22 relaxations at neighbouring places, 34 NEBs and 34 saddles", "hops": [{"hop": "the vacancy moves", "saddles_on_the_way": 2, "at_the_highest": "a rearrangement on the way", "film's_change": {"furthest_move": "O by 1.64 Å", "move_over_0.5_Å": "3 O and 1 Sn", "bonds_broken": "5 Sn–O", "bonds_made": "4 Sn–O"}, "saddle": {"its_unstable_mode_moves_most": "Sn", "moving_O's_metals": "Sn at 2.05 Å (6 O), Sn at 2.06 Å (6 O), Sn at 2.55 Å (6 O)", "atoms_within_3.5_Å_of_the_moving_O_xyz": "O 0.00 0.00 0.00; Sn 0.77 1.52 1.15; Sn -1.92 -0.49 -0.56; Sn 1.14 -2.07 -0.96; O 2.18 0.07 1.45; O -0.78 -2.01 -1.57; O 0.69 -2.52 1.00; O 1.35 2.46 -0.60; O -2.13 -1.68 1.03; O -2.72 1.28 -0.16; Sn 1.01 -1.22 2.59; O 0.40 0.69 3.02; O -0.81 2.86 1.06; O 2.87 -1.23 -1.04; O -2.24 0.20 -2.44", "imaginary_wavenumber_cm⁻¹": 60}, "end": {"metals_about_the_emptied_site": "Sn4"}, "end_over_the_start_eV": {"r²SCAN": 0.22, "HSE06": 0.17, "DD-PBE0": 0.17, "HISS": 0.18, "HSE06, relaxed": 0.18}, "barrier_eV": {"r²SCAN": 0.42, "HSE06": 0.42, "DD-PBE0": 0.42, "HISS": 0.49, "HSE06, relaxed": 0.43}, "barrier's_range_across_methods": {"eV": 0.07, "percent_of_their_mean": 17}, "zero-point_change_eV": -0.01, "rates": {"100 °C": {"prefactor_THz": 1.2, "log10_of_the_rate_per_second": {"r²SCAN": 6.5, "HSE06": 6.4, "DD-PBE0": 6.4, "HISS": 5.5, "HSE06, relaxed": 6.3}, "range_in_decades": 1.0}, "250 °C": {"prefactor_THz": 1.2, "log10_of_the_rate_per_second": {"r²SCAN": 8.1, "HSE06": 8.0, "DD-PBE0": 8.0, "HISS": 7.4, "HSE06, relaxed": 7.9}, "range_in_decades": 0.7}, "400 °C": {"prefactor_THz": 1.1, "log10_of_the_rate_per_second": {"r²SCAN": 8.9, "HSE06": 8.9, "DD-PBE0": 8.9, "HISS": 8.4, "HSE06, relaxed": 8.8}, "range_in_decades": 0.5}}}, {"hop": "the vacancy moves", "saddles_on_the_way": 4, "at_the_highest": "a rearrangement on the way", "film's_change": {"furthest_move": "O by 2.29 Å", "move_over_0.5_Å": "7 O and 1 Sn", "bonds_broken": "7 Sn–O", "bonds_made": "8 Sn–O"}, "saddle": {"its_unstable_mode_moves_most": "O", "moving_O's_metals": "Sn at 2.03 Å (6 O), Sn at 2.06 Å (6 O)", "atoms_within_3.5_Å_of_the_moving_O_xyz": "O 0.00 0.00 0.00; Sn 0.78 1.52 1.09; Sn -1.90 -0.58 -0.51; O 2.17 0.03 1.46; Sn 1.17 -2.20 -0.97; O -0.78 -2.11 -1.53; O 0.68 -2.57 1.00; O -2.75 1.14 -0.07; O -2.11 -1.83 1.03; O 1.33 2.63 -0.63; Sn 0.98 -1.25 2.57; O 0.38 0.68 2.99; O -0.85 2.83 1.13; O -2.27 0.08 -2.41; O 2.89 -1.33 -0.99", "imaginary_wavenumber_cm⁻¹": 39}, "end": {"metals_about_the_emptied_site": "Sn3"}, "end_over_the_start_eV": {"r²SCAN": 0.19, "HSE06": 0.15, "DD-PBE0": 0.16, "HISS": 0.18, "HSE06, relaxed": 0.15}, "barrier_eV": {"r²SCAN": 0.51, "HSE06": 0.43, "DD-PBE0": 0.43, "HISS": 0.41}, "barrier's_range_across_methods": {"eV": 0.1, "percent_of_their_mean": 22}, "zero-point_change_eV": 0.0, "other_saddles_that_slow_it": [{"over_r²SCAN's_highest_eV": {"r²SCAN": -0.02, "HSE06": 0.0, "DD-PBE0": 0.0, "HISS": 0.05}, "imaginary_wavenumber_cm⁻¹": 70, "zero-point_change_eV": 0.0, "prefactor_THz": {"100 °C": 8.9, "250 °C": 9.4, "400 °C": 9.6}}, {"over_r²SCAN's_highest_eV": {"r²SCAN": -0.15, "HSE06": -0.02, "DD-PBE0": -0.01, "HISS": 0.12}, "imaginary_wavenumber_cm⁻¹": 80, "zero-point_change_eV": -0.02, "prefactor_THz": {"100 °C": 11.0, "250 °C": 11.0, "400 °C": 10.0}}, {"over_r²SCAN's_highest_eV": {"r²SCAN": -0.19, "HSE06": -0.11, "DD-PBE0": -0.1, "HISS": -0.05}, "imaginary_wavenumber_cm⁻¹": 98, "zero-point_change_eV": 0.0, "prefactor_THz": {"100 °C": 2.2, "250 °C": 2.1, "400 °C": 2.1}}], "rates": {"100 °C": {"prefactor_THz": 9.3, "log10_of_the_rate_per_second": {"r²SCAN": 5.8, "HSE06": 6.7, "DD-PBE0": 6.7, "HISS": 5.8}, "range_in_decades": 0.9}, "250 °C": {"prefactor_THz": 10.0, "log10_of_the_rate_per_second": {"r²SCAN": 7.8, "HSE06": 8.4, "DD-PBE0": 8.3, "HISS": 7.7}, "range_in_decades": 0.6}, "400 °C": {"prefactor_THz": 11.0, "log10_of_the_rate_per_second": {"r²SCAN": 8.9, "HSE06": 9.2, "DD-PBE0": 9.2, "HISS": 8.8}, "range_in_decades": 0.4}}, "notes": ["At the saddle, a run in relaxed HSE06 failed.", "Its rates count the other saddles given too, while the barrier and the prefactor beside them are those of r²SCAN's highest alone. A height over it is from single points at both saddles, as the search left them, with spin tested only at a narrow gap."]}, {"hop": "the vacancy moves", "saddles_on_the_way": 2, "film's_change": {"furthest_move": "O by 2.29 Å", "move_over_0.5_Å": "7 O and 1 Sn", "bonds_broken": "5 Sn–O", "bonds_made": "5 Sn–O"}, "saddle": {"its_unstable_mode_moves_most": "O", "moving_O's_metals": "Sn at 1.92 Å (6 O), Sn at 1.96 Å (5 O)", "atoms_within_3.5_Å_of_the_moving_O_xyz": "O 0.00 0.00 0.00; Sn -0.63 -1.36 -1.20; Sn 0.02 1.90 0.47; O 2.05 1.26 1.00; O -0.41 -2.60 0.45; O -1.87 1.92 -0.13; O 1.42 -1.89 -1.51; O -2.55 -0.74 -1.83; O 2.48 -1.71 1.18; Sn -1.03 -1.97 2.36; O 0.08 2.15 2.51; O 1.14 2.03 -2.55; Sn 3.44 -0.05 0.46; O -0.44 -0.92 -3.32; O 0.88 -0.39 3.36", "imaginary_wavenumber_cm⁻¹": 83}, "end": {"metals_about_the_emptied_site": "Sn3"}, "end_over_the_start_eV": {"r²SCAN": 0.78, "HSE06": 0.69, "DD-PBE0": 0.69, "HISS": 0.7, "HSE06, relaxed": 0.58}, "barrier_eV": {"r²SCAN": 1.08, "HSE06": 0.83, "DD-PBE0": 0.83, "HISS": 0.7, "HSE06, relaxed": 0.83}, "barrier's_range_across_methods": {"eV": 0.38, "percent_of_their_mean": 45}, "zero-point_change_eV": 0.07, "rates": {"100 °C": {"prefactor_THz": 0.19, "log10_of_the_rate_per_second": {"r²SCAN": -3.3, "HSE06": 0.1, "DD-PBE0": 0.1, "HISS": 1.9, "HSE06, relaxed": 0.1}, "range_in_decades": 5.2}, "250 °C": {"prefactor_THz": 0.27, "log10_of_the_rate_per_second": {"r²SCAN": 1.0, "HSE06": 3.4, "DD-PBE0": 3.5, "HISS": 4.7, "HSE06, relaxed": 3.5}, "range_in_decades": 3.7}, "400 °C": {"prefactor_THz": 0.32, "log10_of_the_rate_per_second": {"r²SCAN": 3.4, "HSE06": 5.3, "DD-PBE0": 5.3, "HISS": 6.3, "HSE06, relaxed": 5.3}, "range_in_decades": 2.9}}, "notes": ["In HISS there is little or no barrier back, so the end wouldn't last."]}]}, {"charge": "0", "start": {"vacant_O_site_in_the_perfect_film": {"its_metals_(and_how_many_O_each_has)": "Sn at 2.00 Å (6 O), Sn at 2.08 Å (6 O), Sn at 2.10 Å (6 O), Sn at 2.51 Å (7 O)", "Bader_charge_e": -1.28, "electron's_potential_energy_over_the_mean_at_O_eV": -0.29}, "trapped_electrons": {"of_the_highest_filled_level": "Sn with 5 O has 22% (and gains 0.74 e), Sn with 6 O has 6% (and gains 0.20 e)", "closest_of_those_metals": "Sn–Sn at 3.16 Å, against 3.58 in the perfect film"}}, "search": "14 relaxations at neighbouring places, 13 NEBs and 13 saddles", "ionising": "It can give electrons to the conduction band. In r²SCAN the lowest such way found has its top 0.03 eV over the start. That is only an upper bound, and has no rate, since the band lies well over its true edge at this k-point.", "hops": "None with a converged saddle and its electrons trapped all the way was found within about 3.5 eV, which doesn't show that there is none.", "notes": ["The search went on past any minimum in which its electrons stayed on the same two metals, or in the same lone pair of a Sn, Sb or Ge, and counted that as its own site."]}], "note_on_the_runs": "A run of rough relaxations has up to four, with the time of all and the steps of the longest.", "run_times": ["rough r²SCAN relaxations of a search, in our DFT code, 12 runs (155 atoms): 124 to 1,630 s each on 4 vCPUs (AMD EPYC, Intel Xeon).", "rough r²SCAN bands, with their saddles and descents, in our DFT code, 47 runs (155 atoms): 235 to 7,123 s each on 4 vCPUs (AMD EPYC, Intel Xeon).", "r²SCAN saddle search and single point, in our DFT code, 4 runs (155 atoms): 234 to 603 s each on 8 vCPUs (AMD EPYC, Intel Xeon).", "single points in HSE06, DD-PBE0, HISS, with the search for lower states, in our DFT code, 4 runs (155 atoms): 35 to 44 s each on one H100.", "HSE06 saddle search and single point, in our DFT code (155 atoms): 2,304 s on 16 vCPUs (Intel Xeon).", "r²SCAN relaxation and single point, in our DFT code, 3 runs (155 atoms): 194 to 310 s each on 8 vCPUs (AMD EPYC, Intel Xeon).", "single points in HSE06, DD-PBE0, HISS, with the search for lower states, in our DFT code, 2 runs (155 atoms): 668 to 1,132 s each on 16 vCPUs (AMD EPYC, Intel Xeon).", "HSE06 relaxation and single point, in our DFT code, 3 runs (155 atoms): 287 to 414 s each on 16 vCPUs (AMD EPYC).", "the whole cell's rough r²SCAN force constants, by finite differences, in our DFT code, 7 runs (155 atoms): 142 to 211 s each on one H100.", "HSE06 saddle search and single point, in our DFT code (155 atoms): 31 s on one H100.", "single points in r²SCAN, HSE06, DD-PBE0, HISS, with the search for lower states, in our DFT code, 5 runs (155 atoms): 36 to 58 s each on one H100."]}